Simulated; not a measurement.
{"formula": "Zr5Si3Sb", "space_group": "P6_3/mcm", "property": "orbital make-up of the electronic states", "method": {"name": "r²SCAN, with Löwdin's projections of the states", "program": "our DFT code", "known_error": "In our tests on 61 crystals, our DFT code and VASP agreed within 0.05 eV on a centre and 1 point on a share nine times in ten, but another choice of orbitals often changes a share by 10 to 60% of itself, and typically moves a centre by 0.1 eV, or by 0.3 for an early metal's d and 0.7 for a metal's p."}, "notes": ["Our DFT code projects the states on free atoms' orbitals, made orthogonal by Löwdin's method, and our own script averages over energy, so counts and shares are approximate.", "A shell's centre is the mean energy of the middle 80% of its filled states, over all its element's atoms, and its marks are the means around their 10% and 90% points. Its count includes its share of the bonds, so a formally empty shell has one too.", "Energies are from the Fermi level, and states are counted down to −17 eV. A shell may have gaps between its marks, so its centre is a mean and needn't be a level. Weight in a distant band can pull a mark far out, and the centre too.", "Densities of states are of both spins, and are converged to about 5%, except beside narrow peaks and in dips. Those at the Fermi level are averaged over about 0.1 eV, so beside a steep edge they take in its tail.", "The rest of the states lies in shells that aren't named, such as most elements' outer s, or in no orbital, as between the atoms. Most metals' empty p shells aren't projected on, so their neighbours' counts and shares take in part of that weight.", "These states are calculated without spin–orbit coupling, which would split Sb 5p."], "caution": "The crystal's structure or ground state is in some doubt; see the notes after the results.", "structure": {"cell": {"a": 8.38, "c": 5.785}, "sites": [["Zr", "4d", "1/3", "2/3", 0], ["Zr", "6g", 0.2892, 0, 0.25], ["Si", "6g", 0.611, 0, 0.25], ["Sb", "2b", 0, 0, 0]], "relaxed_in": "r²SCAN", "starting_structure": "a guess, made by putting other elements into a known structure and scaling its cell"}, "values": {"filled_shells": {"Zr 4d": {"electrons_per_atom": 3.2, "centre_eV": -2.02, "lower_mark_eV": -5.9, "upper_mark_eV": -0.4}, "Si 3p": {"electrons_per_atom": 3.0, "centre_eV": -2.62, "lower_mark_eV": -4.6, "upper_mark_eV": -1.0}, "Sb 5s": {"electrons_per_atom": 1.4, "centre_eV": -10.52, "lower_mark_eV": -12.4, "upper_mark_eV": -5.7}, "Sb 5p": {"electrons_per_atom": 3.4, "centre_eV": -4.0, "lower_mark_eV": -7.7, "upper_mark_eV": -1.2}}, "states_at_the_fermi_level_per_eV_per_atom": 0.34, "mean_states_per_eV_per_atom_in_ranges_from_the_fermi_level": {"−1.5 to 0 eV": 0.75, "−0.3 to 0 eV": 0.42, "0 to 0.3 eV": 0.3, "0 to 1.5 eV": 0.49}, "shares_at_the_fermi_level_percent": {"Zr 4d": 80, "Si 3p": 9, "Sb 5p": 5, "the rest": 5}, "states_at_the_fermi_level_per_eV_per_atom_of_its_element": {"Zr 4d": 0.49, "Si 3p": 0.089, "Sb 5s": 0.01, "Sb 5p": 0.15}}, "ground_state": {"method": "r²SCAN", "program": "our DFT code", "energy_above_hull_meV_per_atom": 214, "magnetic_order": "none"}, "notes_on_the_results": {"notes": ["Within 1.5 eV of the Fermi level the density of states, per eV and atom and averaged over about 0.1 eV, is highest (1.16) at −0.70 eV. It stays above half of that from −1.58 to −0.43 eV, which reaches beyond those 1.5 eV. Within 1.5 eV of the Fermi level it is lowest (0.24) at +0.30 eV.", "The remaining notes are on the crystal's structure and ground state.", "The crystal's relaxation moved far from the starting structure."]}, "run_times": {"this_property": ["Our DFT code, r²SCAN single point with density of states (18 atoms, 150 k-points, 972-point k-mesh for the density of states): 26 s on 16 vCPUs (AMD EPYC)."]}}